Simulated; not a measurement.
{"series": "The size of Zn on a site of Ga in crystals with a gap, at the charge -1", "what_changes": "the host", "about": "These values are gathered from the members' own records, and the series may have further members that aren't given here. A pair of members is compared in the methods that have both. The methods disagree on it if two put it in opposite orders, each by more than any stated margin, and it's otherwise too close to tell if one is within that margin. Signs are counted likewise. A percentage is null where the mean size is within the margin. Agreement between methods doesn't show that they're right.", "quantities": [{"quantity": "the relaxation volume with the Fermi level tied to the valence band's edge, in Å³", "methods_and_checks": ["Plane-wave PAW DFT, from supercells' stresses, with each method on its own lattice. Against measurements, and as a share of their mean size, HSE06 missed the volumes of 12 dopants in Si, Ge, GaAs and diamond by 20% on average, the pressure shifts of 16 levels in Si, Ge, GaAs and InP by 19%, and the traceless dipoles of 6 defects in Si and diamond by 26%, with every clear sign right. Most of those levels' shifts are largely the band's own. No other host was checked, and so no oxide or nitride."], "members": [{"member": "In0.5Ga0.5As ordered in (001) planes", "HSE06": -0.6, "DD-r²SCAN": -1.1, "r²SCAN": -1.6}, {"member": "crystalline InGaZnO4 with Ga and Zn ordered", "HSE06": 2.0, "DD-r²SCAN": 1.9, "r²SCAN": 1.3, "HSEsol": 1.7}, {"member": "wurtzite GaN", "HSE06": 2.1, "DD-r²SCAN": 1.9, "r²SCAN": 1.6}, {"member": "zinc-blende GaAs", "HSE06": -0.5, "DD-r²SCAN": -0.9, "r²SCAN": -1.3}, {"member": "zinc-blende GaP", "HSE06": -0.5, "DD-r²SCAN": -0.8, "r²SCAN": -1.3}, {"member": "zinc-blende GaSb", "HSE06": -2.0, "DD-r²SCAN": -2.7, "r²SCAN": -3.2}, {"member": "β-Ga2O3", "HSE06": 4.2, "DD-r²SCAN": 3.9, "r²SCAN": 4.0, "HSEsol": 3.8}], "agreement": {"margin": 0.7, "all methods": {"on_each_member's_sign": {"agree": 4, "disagree": 0, "too_close_to_tell": 3}, "on_each_pair's_order": {"agree": 17, "disagree": 0, "too_close_to_tell": 4}}, "DD-r²SCAN against HSE06": {"on_each_member's_sign": {"agree": 4, "disagree": 0, "too_close_to_tell": 3}, "on_each_pair's_order": {"agree": 17, "disagree": 0, "too_close_to_tell": 4}, "mean_difference": -0.357, "mean_absolute_difference_as_percent_of_the_mean_size": 21.0, "mean_absolute_difference_in_changes_between_members_as_percent_of_their_mean_size": 9.4}, "r²SCAN against HSE06": {"on_each_member's_sign": {"agree": 4, "disagree": 0, "too_close_to_tell": 3}, "on_each_pair's_order": {"agree": 17, "disagree": 0, "too_close_to_tell": 4}, "mean_difference": -0.743, "mean_absolute_difference_as_percent_of_the_mean_size": 43.7, "mean_absolute_difference_in_changes_between_members_as_percent_of_their_mean_size": 15.5}, "HSEsol against HSE06": {"on_each_member's_sign": {"agree": 2, "disagree": 0}, "on_each_pair's_order": {"agree": 1, "disagree": 0}, "mean_difference": -0.35, "mean_absolute_difference_as_percent_of_the_mean_size": 11.3, "mean_absolute_difference_in_changes_between_members_as_percent_of_their_mean_size": 4.5}}}]}